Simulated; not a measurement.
{"series": "Adsorption of the methylchlorosilanes on amorphous SiO₂ with 4.1 Si–CH₃ per nm², beyond DFT", "what_changes": "the number of Cl", "about": "These values are gathered from the members' own records, and the series may have further members that aren't given here. A pair of members is compared in the methods that have both. The methods disagree on it if two put it in opposite orders, each by more than any stated margin, and it's otherwise too close to tell if one is within that margin. Signs are counted likewise. A percentage is null where the mean size is within the margin. Agreement between methods doesn't show that they're right.", "quantities": [{"quantity": "adsorption energy, in eV", "methods_and_checks": ["Plane-wave PAW DFT, with one adsorbate in a periodic slab's cell. A learned potential proposed the poses, r²SCAN+rVV10 relaxed the best, and the other functionals took its lowest structure, which they relaxed again on metals and left as it was elsewhere, so another form may be lower in them. Each value is for the lowest structure found in which the adsorbate stays whole, counted from the clean slab and the free adsorbate, and is negative for binding. A member that reacted in every start, or in effect in its lowest structure, is missing. Reactions weren't searched for and no barrier was calculated, so a member with no remark on a lower product may be only metastable too. Members can also differ in their cell, as each one's coverage shows, and unlike surfaces in their slab's thickness and in how fully they're ended. The methods beyond DFT are single points on r²SCAN+rVV10's structures. The RPA takes the whole slab and PBEsol's orbitals, and rSE adds renormalised single excitations. A CCSD(T)-corrected value is RPA+rSE's on the slab, or failing that r²SCAN+rVV10's, plus CCSD(T)'s difference from it on a capped cluster."], "members": [{"member": "SiMe3Cl", "note": "0.7 per nm²; no bond to the surface, reaching below the outermost atoms; in r²SCAN+rVV10 its class is unchecked against measurements; in CCSD(T) its class is unchecked against measurements", "CCSD(T)-corrected": -0.41, "RPA+rSE": -0.42, "RPA": -0.32, "r²SCAN+rVV10": -0.44, "rev-vdW-DF2": -0.42, "RPBE-D3": -0.5, "HSE06-D3": -0.57, "ωB97M-V": -0.5}, {"member": "SiCl4", "note": "0.7 per nm²; no bond to the surface, reaching below the outermost atoms; the search also met a lower product of a reaction, at -1.76 eV in r²SCAN+rVV10; in r²SCAN+rVV10 its class is unchecked against measurements; in CCSD(T) its class is unchecked against measurements", "CCSD(T)-corrected": -0.39, "RPA+rSE": -0.39, "RPA": -0.31, "r²SCAN+rVV10": -0.4, "rev-vdW-DF2": -0.38, "RPBE-D3": -0.43, "HSE06-D3": -0.55, "ωB97M-V": -0.46}], "agreement": {"margin": 0.05, "all methods": {"on_each_member's_sign": {"agree": 2, "disagree": 0}, "on_each_pair's_order": {"agree": 0, "disagree": 0, "too_close_to_tell": 1}}, "RPA+rSE against CCSD(T)-corrected": {"on_each_member's_sign": {"agree": 2, "disagree": 0}, "on_each_pair's_order": {"agree": 0, "disagree": 0, "too_close_to_tell": 1}, "mean_difference": -0.005, "mean_absolute_difference_as_percent_of_the_mean_size": 1.3, "mean_absolute_difference_in_changes_between_members_as_percent_of_their_mean_size": null}, "RPA against CCSD(T)-corrected": {"on_each_member's_sign": {"agree": 2, "disagree": 0}, "on_each_pair's_order": {"agree": 0, "disagree": 0, "too_close_to_tell": 1}, "mean_difference": 0.085, "mean_absolute_difference_as_percent_of_the_mean_size": 21.2, "mean_absolute_difference_in_changes_between_members_as_percent_of_their_mean_size": null}, "r²SCAN+rVV10 against CCSD(T)-corrected": {"on_each_member's_sign": {"agree": 2, "disagree": 0}, "on_each_pair's_order": {"agree": 0, "disagree": 0, "too_close_to_tell": 1}, "mean_difference": -0.02, "mean_absolute_difference_as_percent_of_the_mean_size": 5.0, "mean_absolute_difference_in_changes_between_members_as_percent_of_their_mean_size": null}, "rev-vdW-DF2 against CCSD(T)-corrected": {"on_each_member's_sign": {"agree": 2, "disagree": 0}, "on_each_pair's_order": {"agree": 0, "disagree": 0, "too_close_to_tell": 1}, "mean_difference": 0.0, "mean_absolute_difference_as_percent_of_the_mean_size": 2.5, "mean_absolute_difference_in_changes_between_members_as_percent_of_their_mean_size": null}, "RPBE-D3 against CCSD(T)-corrected": {"on_each_member's_sign": {"agree": 2, "disagree": 0}, "on_each_pair's_order": {"agree": 0, "disagree": 0, "too_close_to_tell": 1}, "mean_difference": -0.065, "mean_absolute_difference_as_percent_of_the_mean_size": 16.2, "mean_absolute_difference_in_changes_between_members_as_percent_of_their_mean_size": null}, "HSE06-D3 against CCSD(T)-corrected": {"on_each_member's_sign": {"agree": 2, "disagree": 0}, "on_each_pair's_order": {"agree": 0, "disagree": 0, "too_close_to_tell": 1}, "mean_difference": -0.16, "mean_absolute_difference_as_percent_of_the_mean_size": 40.0, "mean_absolute_difference_in_changes_between_members_as_percent_of_their_mean_size": null}, "ωB97M-V against CCSD(T)-corrected": {"on_each_member's_sign": {"agree": 2, "disagree": 0}, "on_each_pair's_order": {"agree": 0, "disagree": 0, "too_close_to_tell": 1}, "mean_difference": -0.08, "mean_absolute_difference_as_percent_of_the_mean_size": 20.0, "mean_absolute_difference_in_changes_between_members_as_percent_of_their_mean_size": null}}}]}